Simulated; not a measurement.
{"formula": "Y2MnB6", "space_group": "Pbam", "property": "magnetic ground state among collinear orders", "method": {"name": "r²SCAN", "program": "dft", "known_error": "On metals of V to Ni other than oxides and halides in our tests, it told rightly whether a magnet has a net moment or is an antiferromagnet in 82 of 96, made strong magnets' net moments 14% too large on average, and gave moments to 13 of 22 that have no magnetic order. Its competing phases and elements may have used any of our builds. Put on one zero, their energies agreed within 0.13 meV per atom in nine of ten, but about one magnetic run in fifty ended in another state."}, "notes": ["The moments are spins alone, and a site's is that within a sphere whose radius is about 0.4 of its atom's shortest bond.", "A label such as B2 counts that element's sites, in the structure's order.", "Plain r²SCAN's moments in the antiferromagnetic metals that we tested were about right where the measured ones are large, but 1 to 2 μB too high where those are about 2 μB or less. Plain r²SCAN also gives moments, small or large, to many metals that have no magnetic order."], "caution": "Some of these results are doubtful; see the notes after them.", "structure": {"cell": {"a": 9.167, "b": 11.546, "c": 3.57}, "sites": [["Y", "4g", 0.0564, 0.1287, 0], ["Y", "4g", 0.1767, 0.4148, 0], ["Mn", "4g", 0.1389, 0.6795, 0], ["B", "4h", 0.0164, 0.2884, 0.5], ["B", "4h", 0.0526, 0.5672, 0.5], ["B", "4h", 0.1088, 0.9699, 0.5], ["B", "4h", 0.1331, 0.8142, 0.5], ["B", "4h", 0.2085, 0.2347, 0.5], ["B", "4h", 0.2532, 0.0811, 0.5]], "relaxed_in": "r²SCAN", "starting_structure": "a guess, made by putting other elements into a known structure and scaling its cell"}, "values": {"magnetic_order": "antiferromagnetic", "kind_of_order_is_decided_in_this_method": true, "net_moment_μB_per_formula_unit": 0.0, "site_moments_μB": {"Mn": [2.19, -2.19], "B2": [0.04, -0.04], "B5": [0.03, -0.03]}, "list_of_orders": [{"order": "the ground state's order (spins opposed in none of the Mn–Mn pairs at 3.55 Å, all at 4.86 Å and none at 6.11 Å)", "energy_meV_per_magnetic_atom": -73}, {"order": "spins opposed in none of the Mn–Mn pairs at 3.55 Å, 2/3 at 4.86 Å and half at 6.11 Å", "energy_meV_per_magnetic_atom": -37}, {"order": "spins opposed in none of the Mn–Mn pairs at 3.55 Å, 2/3 at 4.86 Å and all at 6.11 Å", "energy_meV_per_magnetic_atom": -26}, {"order": "spins opposed in none of the Mn–Mn pairs at 3.55 Å, half at 4.86 Å and half at 6.11 Å (1.5 to 1.9 μB on Mn)", "energy_meV_per_magnetic_atom": -22}, {"order": "parallel spins (1.5 μB on Mn)", "energy_meV_per_magnetic_atom": 0}, {"order": "spins opposed in all of the Mn–Mn pairs at 3.55 Å, none at 4.86 Å and none at 6.11 Å", "energy_meV_per_magnetic_atom": 28}]}, "ground_state": {"method": "r²SCAN", "program": "dft", "energy_above_hull_meV_per_atom": 19}, "notes_on_the_results": {"notes": ["By their coarse meshes of k-points, the list's energies can be several meV off.", "Spins are parallel out to 3.57 Å, and opposed in all of the Mn–Mn pairs at 4.86 Å and in all at 6.03 Å. The spins form alternating (010) layers, 1.6 to 4.1 Å apart.", "This is the lowest state found from 20 collinear starts. The list's distances and energies, per Mn, are from rougher runs with fewer k-points, on the structure relaxed from parallel spins. With the two compared states relaxed and with the full k-points, this state lies 81 meV per Mn below parallel spins. The list leaves out further states, from +5.1 up."]}}